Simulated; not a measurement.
{"film": "amorphous Ga–Zn oxide (Ga:Zn = 5:1)", "defect": "an oxygen vacancy", "series": "Oxygen vacancies in amorphous Ga–Zn oxide (Ga:Zn = 5:1), from site to site", "method": "Plane-wave PAW DFT in our DFT code, at the one k-point (¼, ¼, ¼) and at the film's own fixed lattice. r²SCAN found the structures, with the middle of a smooth cutoff at 330 eV in the searches and then at 540 eV. HSE06, DD-PBE0 and HISS are single points at those structures, at 510 eV. DD-PBE0 has 1/ε∞ = 0.309 of exact exchange, by the film's calculated ε∞, and HISS is a double range-separated hybrid. An even number of electrons was relaxed without spin, and then tested for a lower magnetic state in r²SCAN, but in the hybrids only at saddles with a narrow gap. \"HSE06, relaxed\" is no single point, but has each structure converged again in HSE06. At each charge DFT relaxed starting structures about the site, and for a full shell that stayed there a learned potential proposed more. The lowest form at the site was taken, which needn't be the lowest in the cell. Where hops were searched, it then settled, step by step, into any lower minimum that it reaches with its electrons kept, either over less than 0.2 eV or, if that minimum is no hop away, by a way no higher than its lowest hop. Values are for the settled form unless they say otherwise. A vacancy lies at that O site of the perfect film which is left over when all O are matched to those by the least movement, so it can move while trapped electrons stay on some of the same metals. An ionised one often settles at another site, and its main level then includes that move. Annealing, which wasn't done, would let an ionised one find lower sites and the glass close up further about it, and so raise its levels. A hop moves an O or H by over 1.5 Å to another site, or changes what an H is bonded to. It keeps any trapped electrons at every minimum and saddle on its way, and in r²SCAN has a barrier back of at least 0.15 eV. Its barrier is r²SCAN's highest saddle over the start, with no zero-point energy or correction for images. Where it has several, those within 0.1 eV of that one were tested too, and some lower ones, as where its prefactor is large. Its rate adds the waiting time over any of them that lengthens the wait by a quarter or more in some method. An untested one may still be the slowest. A rate is along that one way, and counts no time in any minimum but the start. A hop's end may fall further. A single hop may be undone, so these aren't the activation energies of diffusion. Climbing-image nudged elastic bands (NEBs) ran towards the likeliest neighbouring minima. A saddle was sought at each hump, and any that converged was relaxed down both sides, until saddles, or NEBs with no hump, joined the two ends, or a few rounds had run. The lowest hops found are given, with each sort of end in turn. Rates are from harmonic transition-state theory with quantum modes and no thermal expansion, times Skodje and Truhlar's tunnelling factor for a parabolic barrier. A prefactor is one saddle's rate divided by exp(−barrier/kT), so it includes the zero-point energy, which the barrier leaves out. Every method's rate has r²SCAN's prefactor, in which any other mode within 15 cm⁻¹ of zero counts as 15. The modes are the whole cell's, at the lower cutoff. Structures and charges are r²SCAN's. In, Ga and Zn count as bonded to O within 2.65, 2.35 and 2.5 Å, and to H within 2.45, 2.2 and 2.25. A bond to O is broken or made if it passes that by 0.15 Å on both sides. Coordinates are in Å from the O, the vacant site, the H or the middle of two H.", "film's_making": "The film is modelled by 8 cubic, periodic and stoichiometric cells of 174 atoms, with no surface and no hydrogen of their own. A learned potential cooled each from a melt, at 10 K/ps from 1,900 to 700 K, at no pressure. r²SCAN relaxed the cells to zero pressure, though a cube keeps a shear stress of about 1 GPa, and aged them: it put a vacancy (neutral, and +2) or a proton at each O, or a hydride beside each metal atom, relaxed, undid that and relaxed again, and kept any form that was over 0.04 eV lower with no O–O or metal–metal bond. A wider search can still find lower ones. A sputtered or ALD film isn't made so, and its structure may differ.", "known_errors": "At 34 sites r²SCAN's search was repeated with twice the effort and another seed. Of their 50 lowest barriers, 37 stayed within 0.05 eV. The rest moved by a median of 24%, and three several-fold, mostly as the defect began in another form. At the full cutoff and with opposite finite differences, 12 hops' r²SCAN prefactors moved by 0.08 of a decade (root mean square; 20%), but the harmonic approximation itself wasn't tested. Converged again in cells eight times as large, in r²SCAN at the lower cutoff, 61 barriers moved by 0.10 eV (root mean square; 12% of their mean), and most where the defect rearranges the film widely. Nine more had saddles whose filled level lay over r²SCAN's conduction edge or within 0.3 eV of it, and at least four of those ionised. Even with their electrons kept at the defect, the nine fell by 25% on average (17% in HSE06 at those structures), and two by over 75%. At the same structures, 31 r²SCAN barriers differed in VASP by 0.05 eV (root mean square; 6%). Against the RPA at the same structures, 36 barriers of defects with H were on average 12% lower in r²SCAN, and 7 to 8% in HSE06 and DD-PBE0, while HISS's scattered by 12%. For 24 of bare vacancies, the root mean square difference was 5% in HSE06 and DD-PBE0, 10% in r²SCAN and 14% in HISS. ", "lab_check": "We found no measured barrier or rate that is known to be this defect's, so these values are unchecked. Models of films' anneals and transistors' drift that were built on like calculations have missed their tests against measurements.", "cell": {"atoms": "Ga60 Zn12 O102", "side_Å": 12.78, "film's_density_g/cm³": 5.2}, "site": "cell 4, site 147 (Ga3), an O that was chosen at random, apart from its cell's others", "charges": [{"charge": "+2", "start": {"vacant_O_site_in_the_perfect_film,_which_isn't_the_chosen_one": {"its_metals_(and_how_many_O_each_has)": "Ga at 1.89 Å (5 O), Ga at 1.95 Å (5 O), Ga at 1.97 Å (5 O)", "Bader_charge_e": -1.32, "electron's_potential_energy_over_the_mean_at_O_eV": 0.31}}, "search": "28 relaxations at neighbouring places, 68 NEBs and 67 saddles, after pooling with another search in this cell", "hops": [{"hop": "the vacancy moves", "saddles_on_the_way": 2, "at_the_highest": "a rearrangement on the way", "film's_change": {"furthest_move": "O by 1.78 Å", "move_over_0.5_Å": "15 O, 7 Ga and 2 Zn", "bonds_broken": "8 Ga–O and 1 Zn–O", "bonds_made": "13 Ga–O and 4 Zn–O"}, "saddle": {"its_unstable_mode_moves_most": "Ga", "moving_O's_metals": "Ga at 1.77 Å (4 O), Ga at 1.80 Å (4 O)", "atoms_within_3.5_Å_of_the_moving_O_xyz": "O 0.00 0.00 0.00; Ga -1.33 0.66 0.97; Ga 1.01 -1.43 -0.44; Ga 1.66 1.36 -1.20; O 1.96 -0.40 -1.70; O 2.48 1.49 0.45; O 0.28 2.31 -1.80; O 2.31 -1.81 0.82; O -2.84 1.15 -0.05; O -2.42 -0.63 1.79; O -1.14 1.90 2.39; O 0.48 -2.95 -1.36; O 0.23 -1.59 2.97", "imaginary_wavenumber_cm⁻¹": 121}, "end": {"metals_about_the_emptied_site": "Ga2Zn"}, "end_over_the_start_eV": {"r²SCAN": 0.37, "HSE06": 0.36, "DD-PBE0": 0.37, "HISS": 0.49, "HSE06, relaxed": 0.39}, "barrier_eV": {"r²SCAN": 0.75, "HSE06": 0.79, "DD-PBE0": 0.8, "HISS": 0.85, "HSE06, relaxed": 0.81}, "barrier's_range_across_methods": {"eV": 0.1, "percent_of_their_mean": 12}, "zero-point_change_eV": -0.04, "rates": {"100 °C": {"prefactor_THz": 14.0, "log10_of_the_rate_per_second": {"r²SCAN": 3.0, "HSE06": 2.5, "DD-PBE0": 2.4, "HISS": 1.6, "HSE06, relaxed": 2.2}, "range_in_decades": 1.3}, "250 °C": {"prefactor_THz": 12.0, "log10_of_the_rate_per_second": {"r²SCAN": 5.8, "HSE06": 5.5, "DD-PBE0": 5.4, "HISS": 4.9, "HSE06, relaxed": 5.3}, "range_in_decades": 1.0}, "400 °C": {"prefactor_THz": 12.0, "log10_of_the_rate_per_second": {"r²SCAN": 7.4, "HSE06": 7.2, "DD-PBE0": 7.1, "HISS": 6.7, "HSE06, relaxed": 7.0}, "range_in_decades": 0.7}}}, {"hop": "the vacancy moves", "saddles_on_the_way": 6, "film's_change": {"furthest_move": "O by 2.82 Å", "move_over_0.5_Å": "15 O, 9 Ga and 2 Zn", "bonds_broken": "9 Ga–O and 2 Zn–O", "bonds_made": "16 Ga–O and 4 Zn–O"}, "saddle": {"its_unstable_mode_moves_most": "O", "moving_O's_metals": "Ga at 1.83 Å (5 O), Ga at 1.84 Å (5 O)", "atoms_within_3.5_Å_of_the_moving_O_xyz": "O 0.00 0.00 0.00; Ga -1.19 -1.03 -0.94; Ga 1.57 0.44 0.86; O 0.11 1.56 2.06; O -0.22 -0.29 -2.57; Ga -1.40 1.91 1.21; Ga 1.59 -0.07 -2.15; O 2.86 0.02 -0.54; O 1.34 1.84 -1.81; O -1.77 2.37 -0.48; O 1.70 -0.49 2.43; O -2.29 -1.83 0.68; Ga -0.13 2.83 -1.41; O -0.81 -2.81 -1.44; O -2.93 -0.56 -1.36; Ga 0.19 0.11 3.29", "imaginary_wavenumber_cm⁻¹": 153}, "end": {"metals_about_the_emptied_site": "Ga3"}, "end_over_the_start_eV": {"r²SCAN": 0.27, "HSE06": 0.39, "DD-PBE0": 0.48, "HISS": 0.73, "HSE06, relaxed": 0.42}, "barrier_eV": {"r²SCAN": 1.02, "HSE06": 1.16, "DD-PBE0": 1.27, "HISS": 1.55, "HSE06, relaxed": 1.2}, "barrier's_range_across_methods": {"eV": 0.53, "percent_of_their_mean": 43}, "zero-point_change_eV": -0.12, "rates": {"100 °C": {"prefactor_THz": 7.8, "log10_of_the_rate_per_second": {"r²SCAN": -0.9, "HSE06": -2.8, "DD-PBE0": -4.3, "HISS": -8.0, "HSE06, relaxed": -3.2}, "range_in_decades": 7.2}, "250 °C": {"prefactor_THz": 4.1, "log10_of_the_rate_per_second": {"r²SCAN": 2.8, "HSE06": 1.4, "DD-PBE0": 0.4, "HISS": -2.3, "HSE06, relaxed": 1.1}, "range_in_decades": 5.1}, "400 °C": {"prefactor_THz": 3.1, "log10_of_the_rate_per_second": {"r²SCAN": 4.9, "HSE06": 3.8, "DD-PBE0": 3.0, "HISS": 0.9, "HSE06, relaxed": 3.5}, "range_in_decades": 4.0}}}, {"hop": "the vacancy moves", "saddles_on_the_way": 4, "at_the_highest": "a rearrangement on the way", "film's_change": {"furthest_move": "O by 1.77 Å", "move_over_0.5_Å": "17 O, 6 Ga and 2 Zn", "bonds_broken": "10 Ga–O", "bonds_made": "10 Ga–O and 3 Zn–O"}, "saddle": {"its_unstable_mode_moves_most": "O", "moving_O's_metals": "Ga at 1.86 Å (4 O), Ga at 2.00 Å (5 O), Ga at 2.08 Å (5 O)", "atoms_within_3.5_Å_of_the_moving_O_xyz": "O 0.00 0.00 0.00; Ga 0.61 -1.49 -0.93; Ga 0.00 1.79 -0.89; Ga -1.31 0.28 1.59; Ga 1.77 -0.42 1.52; O -1.99 1.42 0.17; O 0.29 0.58 2.47; O 1.84 1.75 -0.72; O 2.23 -1.46 0.05; O -2.32 -1.22 0.89; Ga -2.83 -0.20 -0.63; O -0.49 -2.86 -0.36; O -0.54 1.47 -2.62; O 1.20 -1.56 -2.67; O -2.52 -1.14 -2.12", "imaginary_wavenumber_cm⁻¹": 68}, "end": {"metals_about_the_emptied_site": "Ga3"}, "end_over_the_start_eV": {"r²SCAN": 0.93, "HSE06": 0.97, "DD-PBE0": 0.98, "HISS": 1.04, "HSE06, relaxed": 0.99}, "barrier_eV": {"r²SCAN": 1.09, "HSE06": 1.11, "DD-PBE0": 1.11, "HISS": 1.18, "HSE06, relaxed": 1.14}, "barrier's_range_across_methods": {"eV": 0.09, "percent_of_their_mean": 8}, "zero-point_change_eV": -0.01, "rates": {"100 °C": {"prefactor_THz": 1.0, "log10_of_the_rate_per_second": {"r²SCAN": -2.7, "HSE06": -3.0, "DD-PBE0": -3.0, "HISS": -3.9, "HSE06, relaxed": -3.4}, "range_in_decades": 1.2}, "250 °C": {"prefactor_THz": 1.0, "log10_of_the_rate_per_second": {"r²SCAN": 1.5, "HSE06": 1.3, "DD-PBE0": 1.3, "HISS": 0.7, "HSE06, relaxed": 1.0}, "range_in_decades": 0.8}, "400 °C": {"prefactor_THz": 1.1, "log10_of_the_rate_per_second": {"r²SCAN": 3.9, "HSE06": 3.7, "DD-PBE0": 3.7, "HISS": 3.2, "HSE06, relaxed": 3.5}, "range_in_decades": 0.7}}}]}, {"charge": "0", "start": {"vacant_O_site_in_the_perfect_film": {"its_metals_(and_how_many_O_each_has)": "Ga at 1.89 Å (4 O), Ga at 1.90 Å (4 O), Ga at 1.96 Å (4 O)", "Bader_charge_e": -1.33, "electron's_potential_energy_over_the_mean_at_O_eV": -0.4}, "trapped_electrons": {"of_the_highest_filled_level": "Ga with 3 O has 20% (and gains 0.64 e), Ga with 3 O has 19% (and gains 0.58 e)", "closest_of_those_metals": "Ga–Ga at 2.49 Å, against 3.71 in the perfect film"}}, "search": "13 relaxations at neighbouring places, 53 NEBs and 50 saddles", "ionising": "It can give electrons to the conduction band. In r²SCAN the lowest such way found has its top 1.35 eV over the start. That is only an upper bound, and has no rate, since the band lies well over its true edge at this k-point. That way is lower than any hop that was found at this charge, so in r²SCAN it would probably ionise first.", "hops": [{"hop": "the vacancy moves", "saddles_on_the_way": 6, "film's_change": {"furthest_move": "Ga by 2.09 Å", "move_over_0.5_Å": "6 Ga, 9 O and 1 Zn", "bonds_broken": "10 Ga–O and 3 Zn–O", "bonds_made": "10 Ga–O and 1 Zn–O"}, "saddle": {"its_unstable_mode_moves_most": "O", "moving_O's_metals": "Ga at 1.80 Å (3 O), Ga at 1.84 Å (5 O)", "atoms_within_3.5_Å_of_the_moving_O_xyz": "O 0.00 0.00 0.00; Ga -1.20 0.55 1.24; Ga 0.62 0.50 -1.66; O 0.03 -1.50 -1.99; Ga -1.64 -1.58 -1.32; O 2.46 0.28 -1.57; O -0.14 1.11 2.72; Ga -2.42 1.79 -0.49; O 0.56 2.50 -1.67; O -2.17 -0.90 2.08; O -1.69 -2.65 0.14; Ga 3.36 0.80 -0.02; O 2.61 1.84 1.34; Ga 1.67 1.23 2.81; O 0.13 0.43 -3.46", "imaginary_wavenumber_cm⁻¹": 139}, "end": {"trapped_electrons": {"of_the_highest_filled_level": "Ga with 3 O has 16% (and gains 0.68 e), Ga with 3 O has 15% (and gains 0.61 e)", "closest_of_those_metals": "Ga–Ga at 2.52 Å, against 3.38 in the perfect film"}, "metals_about_the_emptied_site": "Ga4"}, "end_over_the_start_eV": {"r²SCAN": 0.98, "HSE06": 1.07, "DD-PBE0": 1.12, "HISS": 1.29, "HSE06, relaxed": 1.06}, "barrier_eV": {"r²SCAN": 1.64, "HSE06": 1.66, "DD-PBE0": 1.64, "HISS": 1.7, "HSE06, relaxed": 1.66}, "barrier's_range_across_methods": {"eV": 0.06, "percent_of_their_mean": 4}, "zero-point_change_eV": 0.03, "rates": {"100 °C": {"prefactor_THz": 5.4, "log10_of_the_rate_per_second": {"r²SCAN": -9.4, "HSE06": -9.6, "DD-PBE0": -9.5, "HISS": -10.2, "HSE06, relaxed": -9.7}, "range_in_decades": 0.9}, "250 °C": {"prefactor_THz": 6.8, "log10_of_the_rate_per_second": {"r²SCAN": -2.9, "HSE06": -3.1, "DD-PBE0": -3.0, "HISS": -3.5, "HSE06, relaxed": -3.1}, "range_in_decades": 0.6}, "400 °C": {"prefactor_THz": 7.4, "log10_of_the_rate_per_second": {"r²SCAN": 0.6, "HSE06": 0.5, "DD-PBE0": 0.6, "HISS": 0.2, "HSE06, relaxed": 0.5}, "range_in_decades": 0.5}}}]}], "note_on_the_runs": "A run of rough relaxations has up to four, with the time of all and the steps of the longest.", "run_times": ["rough r²SCAN relaxations of a search, in our DFT code, 15 runs (173 atoms): 201 to 2,692 s each on 4 vCPUs (AMD EPYC, Intel Xeon).", "rough r²SCAN bands, with their saddles and descents, in our DFT code, 69 runs (173 atoms): 228 to 7,632 s each on 4 vCPUs (AMD EPYC, Intel Xeon).", "rough r²SCAN bands, with their saddles and descents, in our DFT code, 46 runs (173 atoms): 170 to 4,106 s each on 8 vCPUs (AMD EPYC, AMD EPYC 9755, Intel Xeon).", "a rough r²SCAN saddle and its descents, in our DFT code, 4 runs (173 atoms): 252 to 340 s each on 4 vCPUs (AMD EPYC, AMD EPYC 9755).", "r²SCAN saddle search and single point, in our DFT code, 3 runs (173 atoms): 14 to 22 s each on one H100.", "single points in HSE06, DD-PBE0, HISS, with the search for lower states, in our DFT code, 8 runs (173 atoms): 37 to 57 s each on one H100.", "HSE06 saddle search and single point, in our DFT code, 4 runs (173 atoms): 24 to 31 s each on one H100.", "r²SCAN relaxation and single point, in our DFT code, 2 runs (173 atoms): 12 to 13 s each on one H100.", "HSE06 relaxation and single point, in our DFT code, 4 runs (173 atoms): 20 to 31 s each on one H100.", "the whole cell's rough r²SCAN force constants, by finite differences, in our DFT code, 8 runs (173 atoms): 163 to 225 s each on one H100.", "r²SCAN saddle search and single point, in our DFT code, 2 runs (173 atoms): 359 to 464 s each on 8 vCPUs (AMD EPYC 9755).", "r²SCAN relaxation and single point, in our DFT code, 2 runs (173 atoms): 156 to 298 s each on 8 vCPUs (AMD EPYC, AMD EPYC 9755).", "rough r²SCAN bands, with their saddles and descents, in our DFT code, 6 runs (173 atoms): 21 to 56 s each on one H100.", "single points in r²SCAN, HSE06, DD-PBE0, HISS, with the search for lower states, in our DFT code, 4 runs (173 atoms): 39 to 58 s each on one H100."]}